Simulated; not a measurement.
{"formula": "BaLaAs2Se6", "space_group": "P2_1/c", "property": "Bader charges", "method": {"name": "r²SCAN+rVV10, with Bader's analysis of the density", "program": "our DFT code", "known_error": "In our tests on over 100 crystals, our DFT code's and VASP's mean charges of an element differed by 0.01 e in the median, and by about 0.3 e at most, in perchlorates, where our DFT code's match a calculation with all the electrons."}, "notes": ["Sites are numbered by element in the order of the structure's list, and are given only where an element's atoms differ by 0.05 e or more.", "A Bader charge is not an oxidation state: in a salt it's usually smaller, and in an alloy it also counts how the atoms share the space.", "Our own script averages the atoms' charges, and gives any maximum of the density on a bond between two like atoms of a non-metal or metalloid to those atoms.", "The remaining notes are on the crystal's structure and ground state.", "The gap in r²SCAN+rVV10 is typically 20 to 30% too narrow, by our tests."], "structure": {"cell": {"a": 4.482, "b": 14.9, "c": 16.381, "beta": 93.38}, "sites": [["Ba", "4e", 0.2481, 0.202, 0.1786], ["La", "4e", 0.2853, 0.1316, 0.9079], ["As", "4e", 0.3227, 0.5373, 0.8032], ["As", "4e", 0.3636, 0.6348, 0.0171], ["Se", "4e", 0.1749, 0.0123, 0.0599], ["Se", "4e", 0.2382, 0.163, 0.383], ["Se", "4e", 0.2386, 0.6765, 0.722], ["Se", "4e", 0.2531, 0.7117, 0.4722], ["Se", "4e", 0.2996, 0.0874, 0.5917], ["Se", "4e", 0.3273, 0.5258, 0.2873]], "relaxed_in": "r²SCAN+rVV10", "starting_structure": "a guess, made by putting other elements into another crystal's structure, and relaxing or resizing it with learned potentials"}, "values": {"mean_charges_e": {"Ba": 1.46, "La": 1.84, "As": 0.6, "Se": -0.75}, "charges_of_unlike_sites_e": {"Se1": -0.67, "Se2": -0.72, "Se3": -0.94, "Se4": -0.9, "Se5": -0.51, "Se6": -0.75}, "mean_basin_volumes_Å3": {"Ba": 26.5, "La": 21.1, "As": 20.9, "Se": 30.6}}, "ground_state": {"method": "r²SCAN+rVV10", "program": "our DFT code", "energy_above_hull_meV_per_atom": 0, "magnetic_order": "none"}, "run_times": {"this_property": ["Our DFT code, r²SCAN+rVV10 single point with Bader charges (40 atoms, 40 k-points): 1.7 min on 16 vCPUs (Intel Xeon)."]}}